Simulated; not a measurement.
{"step": "Ga• + HF → Ga–F + H", "site": "a dangling bond on Ga, backed by three N", "place": "0.6 Å into the GaN from interface 1, the Ga face, (0001), of GaN under Si₃N₄", "stack": "Si₃N₄ on the polar faces of GaN", "series": ["a molecule that passivates one dangling bond and frees an H atom (at H160, a dangling bond on Ga, backed by three N) in a stack of Si₃N₄ on the polar faces of GaN, by the molecule", "the step X• + HF → X–F + H (X is the site's own atom), at the dangling bonds in a stack of Si₃N₄ on the polar faces of GaN", "X• + HF → X–F + H (X is the site's own atom), at the dangling bond that H160 leaves in a stack of Si₃N₄ on the polar faces of Al₀.₂₅Ga₀.₇₅N, and in stacks of the same bonding, by the channel's share of Al"], "model": "The clean cell has 292 atoms and is 11.5 × 11.5 Å in the plane. It repeats 12 Å of GaN and 11 Å of amorphous Si₃N₄, with no vacuum. In the plane the GaN has r²SCAN's lattice constant (a = 3.184 Å). The film is one small network of about 3.0 g/cm³, which stands in for the glass. 10% of its atoms are H, which its band edges and permittivity leave out. Interface 1 has 13 Ga–N bonds to the film. Interface 2 has seven N–Si bonds to the film, with three threefold N atoms left unbonded to it. Both faces' bonding was chosen by counting electrons, to fill every bond and to offset the crystal's polarisation. In r²SCAN the highest filled level, which lies mostly on N in the film, is 0.4 eV over the channel's valence edge. The cell has one twofold N atom, five fourfold N atoms and one fivefold Si atom. The cell is one of 48 networks that were annealed by switching bonds under a model of springs, with 21 H atoms on chosen sorts of site. The learned potential PET-MAD relaxed the lowest, and r²SCAN chose among eight for a low energy, a clean gap, a small field in the channel and a usual density. The cell was aged until 47 anneals and pushes with PET-MAD proposed nothing that r²SCAN put 0.01 eV lower. r²SCAN then relaxed its atoms and its period. A real interface has many local structures, and this is only one.", "method": "Plane-wave PAW DFT, with waves that fade out about a cutoff of 510 eV and end at 561, the one k-point (¼, ¼, ¼) and 0.01 eV of Gaussian smearing. A model of springs sketched routes for this step, with its possible partners and the sides from which they meet. PET-MAD and another learned potential followed those, and proposed 3 routes. The meta-GGA r²SCAN took a single point at each one's top, and relaxed the ends of each, with all atoms free in a fixed lattice.", "no_result": "No barrier could be calculated, as no route that was tried had both two stable ends and a converged band.", "each_route_in_r²SCAN": ["Its start relaxed to the end's bonds, or most of the way.", "Its start relaxed to the end's bonds, or most of the way.", "Its start relaxed to the end's bonds, or most of the way."], "what_one_route's_ends_relaxed_to_in_r²SCAN": {"start": [{"atom": "F293", "bonds_angstrom": {"Si201": 1.82, "Ga137": 2.087}, "bond_angles_degrees": [132.0]}, {"atom": "H294", "bonds_angstrom": {"N261": 1.029}}, {"atom": "Ga137", "bonds_angstrom": {"N121": 1.892, "N132": 1.9, "N124": 1.918, "F293": 2.087}, "bond_angles_degrees": [91.5, 102.6, 112.5, 114.3, 115.5, 117.8]}], "end": [{"atom": "F293", "bonds_angstrom": {"Si201": 1.804, "Ga137": 1.976}, "bond_angles_degrees": [134.9]}, {"atom": "H294", "bonds_angstrom": {}}, {"atom": "Ga137", "bonds_angstrom": {"N121": 1.905, "N124": 1.916, "N132": 1.924, "F293": 1.976}, "bond_angles_degrees": [96.1, 101.6, 109.7, 115.4, 115.7, 117.1]}]}, "run_times": ["r²SCAN relaxation (292 atoms): 60 s on 16 vCPUs (AMD EPYC).", "r²SCAN single point with a search for lower states in the DFT code (292 atoms): 124 s on 16 vCPUs (AMD EPYC).", "sketches of the reaction's routes from a model of springs: 4 s on 2 vCPUs (AMD EPYC).", "searches for saddles and their ends with a learned potential, and not DFT (293 atoms): 53 s on one shared H100.", "search of the reaction's routes with the learned potential PET-MAD (293 atoms): 1,369 s on 16 vCPUs (Intel Xeon).", "r²SCAN single point, 3 runs (293 atoms): 140 to 158 s each on 16 vCPUs (Intel Xeon, Intel Xeon 6975P-C).", "r²SCAN relaxation of a reaction's end in the DFT code, 9 runs (293 atoms): 319 to 816 s each on 16 vCPUs (AMD EPYC, AMD EPYC 9755, Intel Xeon)."]}